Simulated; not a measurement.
{"formula": "RhBi3", "space_group": "Im-3", "property": "Bader charges", "method": {"name": "r²SCAN+rVV10, with Bader's analysis of the density", "program": "our DFT code", "known_error": "In our tests on over 100 crystals, our DFT code's and VASP's mean charges of an element differed by 0.01 e in the median, and by about 0.3 e at most, in perchlorates, where our DFT code's match a calculation with all the electrons."}, "notes": ["A Bader charge is not an oxidation state: in a salt it's usually smaller, and in an alloy it also counts how the atoms share the space.", "Our own script averages the atoms' charges, and gives any maximum of the density on a bond between two like atoms of a non-metal or metalloid to those atoms.", "Electrons between the atoms, as in an electride, count as an atom's unless the density has a maximum there.", "The values leave out spin–orbit coupling."], "values": {"mean_charges_e": {"Rh": -0.56, "Bi": 0.19}, "mean_basin_volumes_Å3": {"Rh": 20.6, "Bi": 30.3}}, "structure": {"cell": {"a": 9.655}, "sites": [["Rh", "8c", 0.25, 0.25, 0.25], ["Bi", "24g", 0, 0.1574, 0.3359]], "relaxed_in": "r²SCAN+rVV10", "starting_structure": "a guess, made by putting other elements into another crystal's structure, and relaxing or resizing it with learned potentials"}, "ground_state": {"method": "r²SCAN+rVV10", "program": "our DFT code", "energy_above_hull_meV_per_atom": 1, "magnetic_order": "none"}, "notes_on_the_results": {"notes": ["The remaining notes are on the crystal's structure and ground state.", "An estimate puts this formula's other structure higher. It rests on a stored DFT result in our DFT code's r²SCAN+D4, shifted by a fit to the scale of our DFT code's r²SCAN+rVV10. Only the shift depends on a structure that a learned potential relaxed.", "Spin–orbit coupling takes the ground state's density of states at the Fermi level from 0.06 to 0.09 per eV per atom."]}, "run_times": {"this_property": ["Our DFT code, r²SCAN+rVV10 single point with Bader charges (16 atoms, 6×6×6 k-mesh): 20 s on 16 vCPUs (Intel Xeon)."]}}